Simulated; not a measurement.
{"series": "The cleavage of fcc Cu, with Ge on Cu sites, 1 in 4 cells", "what_changes": "the plane", "about": "These values are gathered from the members' own records, and the series may have further members that aren't given here. A pair of members is compared in the methods that have both. The methods disagree on it if two put it in opposite orders, each by more than any stated margin, and it's otherwise too close to tell if one is within that margin. Signs are counted likewise. A percentage is null where the mean size is within the margin. Agreement between methods doesn't show that they're right.", "quantities": [{"quantity": "the change in the relaxed work of separation, in eV for each guest", "methods_and_checks": ["The work of separation is the energy to part the crystal at a cut, per unit area, and so is the sum of the two new faces' energies. The rigid one moves the two sides apart with no atom relaxed, and the traction is its slope with the opening. The relaxed work's change for each guest is the guest's energy on the new face less that in the crystal, which is the segregation energy in Rice and Wang's theory of embrittlement. A negative one weakens the crystal. The number of guests is fixed, as in a fast fracture, and every cell is neutral. r²SCAN relaxed a member in VASP 6.6.1 (a patched build), and any other functional is a single point on its structures, strained to its own lattice but for HSE06 and r²SCAN+rVV10. On the cases calculated so far, the main method missed its check against published measurements, most of them taken from abstracts or at second hand: against solutes' measured enthalpies of segregation to elements' surfaces, the sign was right in 63 of 69. The size was off by 85% (0.33 eV) at the median of 30, and typically 1.7 times the measured one, and the order was right in 87% of the pairs whose measurements differ by over 30%."], "members": [{"member": "(1 1 1)", "r2SCAN": -0.87, "PBEsol": -0.81, "RPBE": -0.67, "r2SCAN+rVV10": -0.87}, {"member": "(1 0 0)", "r2SCAN": -0.77, "PBEsol": -0.71, "RPBE": -0.59, "r2SCAN+rVV10": -0.81}], "agreement": {"margin": 0.03, "all methods": {"on_each_member's_sign": {"agree": 2, "disagree": 0}, "on_each_pair's_order": {"agree": 1, "disagree": 0}}, "PBEsol against r2SCAN": {"on_each_member's_sign": {"agree": 2, "disagree": 0}, "on_each_pair's_order": {"agree": 1, "disagree": 0}, "mean_difference": 0.06, "mean_absolute_difference_as_percent_of_the_mean_size": 7.3, "mean_absolute_difference_in_changes_between_members_as_percent_of_their_mean_size": 0.0}, "RPBE against r2SCAN": {"on_each_member's_sign": {"agree": 2, "disagree": 0}, "on_each_pair's_order": {"agree": 1, "disagree": 0}, "mean_difference": 0.19, "mean_absolute_difference_as_percent_of_the_mean_size": 23.2, "mean_absolute_difference_in_changes_between_members_as_percent_of_their_mean_size": 20.0}, "r2SCAN+rVV10 against r2SCAN": {"on_each_member's_sign": {"agree": 2, "disagree": 0}, "on_each_pair's_order": {"agree": 1, "disagree": 0}, "mean_difference": -0.02, "mean_absolute_difference_as_percent_of_the_mean_size": 2.4, "mean_absolute_difference_in_changes_between_members_as_percent_of_their_mean_size": 40.0}}}, {"quantity": "the change in the peak of the rigid traction, in per cent", "methods_and_checks": ["The work of separation is the energy to part the crystal at a cut, per unit area, and so is the sum of the two new faces' energies. The rigid one moves the two sides apart with no atom relaxed, and the traction is its slope with the opening. The relaxed work's change for each guest is the guest's energy on the new face less that in the crystal, which is the segregation energy in Rice and Wang's theory of embrittlement. A negative one weakens the crystal. The number of guests is fixed, as in a fast fracture, and every cell is neutral. r²SCAN relaxed a member in VASP 6.6.1 (a patched build), and any other functional is a single point on its structures, strained to its own lattice but for HSE06 and r²SCAN+rVV10. On the cases calculated so far, the main method missed its check against published measurements, most of them taken from abstracts or at second hand: against solutes' measured enthalpies of segregation to elements' surfaces, the sign was right in 63 of 69. The size was off by 85% (0.33 eV) at the median of 30, and typically 1.7 times the measured one, and the order was right in 87% of the pairs whose measurements differ by over 30%."], "members": [{"member": "(1 1 1)", "r2SCAN": -16.3, "PBEsol": -13.9, "RPBE": -14.7, "r2SCAN+rVV10": -15.1}, {"member": "(1 0 0)", "r2SCAN": -11.8, "PBEsol": -10.6, "RPBE": -10.8, "r2SCAN+rVV10": -11.0}], "agreement": {"margin": 1.0, "all methods": {"on_each_member's_sign": {"agree": 2, "disagree": 0}, "on_each_pair's_order": {"agree": 1, "disagree": 0}}, "PBEsol against r2SCAN": {"on_each_member's_sign": {"agree": 2, "disagree": 0}, "on_each_pair's_order": {"agree": 1, "disagree": 0}, "mean_difference": 1.8, "mean_absolute_difference_as_percent_of_the_mean_size": 12.8, "mean_absolute_difference_in_changes_between_members_as_percent_of_their_mean_size": 26.7}, "RPBE against r2SCAN": {"on_each_member's_sign": {"agree": 2, "disagree": 0}, "on_each_pair's_order": {"agree": 1, "disagree": 0}, "mean_difference": 1.3, "mean_absolute_difference_as_percent_of_the_mean_size": 9.3, "mean_absolute_difference_in_changes_between_members_as_percent_of_their_mean_size": 13.3}, "r2SCAN+rVV10 against r2SCAN": {"on_each_member's_sign": {"agree": 2, "disagree": 0}, "on_each_pair's_order": {"agree": 1, "disagree": 0}, "mean_difference": 1.0, "mean_absolute_difference_as_percent_of_the_mean_size": 7.1, "mean_absolute_difference_in_changes_between_members_as_percent_of_their_mean_size": 8.9}}}]}